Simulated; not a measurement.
{"formula": "V7Ru6B8", "space_group": "P6/m", "property": "Bader charges", "method": {"name": "r²SCAN, with Bader's analysis of the density", "program": "our DFT code", "known_error": "In our tests on over 100 crystals, our DFT code's and VASP's mean charges of an element differed by 0.01 e in the median, and by about 0.3 e at most, in perchlorates, where our DFT code's match a calculation with all the electrons."}, "notes": ["Sites are numbered by element in the order of the structure's list, and are given only where an element's atoms differ by 0.05 e or more.", "A Bader charge is not an oxidation state: in a salt it's usually smaller, and in an alloy it also counts how the atoms share the space.", "Our own script averages the atoms' charges, and gives any maximum of the density on a bond between two like atoms of a non-metal or metalloid to those atoms.", "Electrons between the atoms, as in an electride, count as an atom's unless the density has a maximum there."], "structure": {"cell": {"a": 9.162, "c": 2.942}, "sites": [["V", "1a", 0, 0, 0], ["V", "6j", 0.0884, 0.3562, 0], ["Ru", "6k", 0.1482, 0.6417, 0.5], ["B", "2c", "1/3", "2/3", 0], ["B", "6k", 0.0626, 0.8446, 0.5]], "relaxed_in": "r²SCAN", "starting_structure": "a guess, made by putting other elements into another crystal's structure, and relaxing or resizing it with learned potentials"}, "values": {"mean_charges_e": {"V": 1.26, "Ru": -0.51, "B": -0.72}, "charges_of_unlike_sites_e": {"V1": 1.33, "V2": 1.25, "B1": -0.29, "B2": -0.86}, "mean_basin_volumes_Å3": {"V": 8.5, "Ru": 15.0, "B": 8.0}}, "ground_state": {"method": "r²SCAN", "program": "our DFT code", "energy_above_hull_meV_per_atom": 0, "magnetic_order": "none"}, "run_times": {"this_property": ["Our DFT code, r²SCAN single point with Bader charges (21 atoms, 612 k-points): 22 s on 16 vCPUs (AMD EPYC)."]}}